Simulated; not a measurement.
{"formula": "Gd4Zr3O12", "space_group": "P1", "property": "band gap", "method": {"name": "HSE06, without phonons or spin–orbit coupling", "program": "dft"}, "notes": ["The least direct gap is taken within one spin.", "HSE06's band edges were sought on its k-mesh, at points where the ground state's bands lie at or near their edges, and where its own levels pointed to a narrower gap. So a place that symmetry doesn't fix is usually taken from those bands, and is only rough.", "HSE06 with spin–orbit coupling isn't set up here for magnets.", "Coordinates of k are in the reciprocal axes of the conventional cell.", "The remaining notes are on the crystal's structure and ground state.", "r²SCAN can choose the wrong magnetic order, or give one to a crystal that really has none."], "caution": "The crystal's structure or ground state is in some doubt; see the notes after the results.", "structure": {"cell": {"a": 6.436, "b": 6.451, "c": 6.45, "alpha": 98.64, "beta": 99.85, "gamma": 99.16}, "sites": [["Gd", "1a", 0, 0, 0], ["Gd", "1a", 0.0926, 0.558, 0.254], ["Gd", "1a", 0.5329, 0.3015, 0.1723], ["Gd", "1a", 0.6974, 0.8347, 0.4734], ["Zr", "1a", 0.2514, 0.0898, 0.5564], ["Zr", "1a", 0.3866, 0.6921, 0.8578], ["Zr", "1a", 0.7775, 0.3944, 0.7242], ["O", "1a", 0.0728, 0.6033, 0.895], ["O", "1a", 0.2147, 0.2568, 0.302], ["O", "1a", 0.322, 0.7774, 0.5518], ["O", "1a", 0.3385, 0.0048, 0.9349], ["O", "1a", 0.4441, 0.3763, 0.7714], ["O", "1a", 0.4631, 0.6404, 0.1716], ["O", "1a", 0.5698, 0.1387, 0.4783], ["O", "1a", 0.7074, 0.7452, 0.8079], ["O", "1a", 0.8141, 0.5067, 0.4468], ["O", "1a", 0.8194, 0.2851, 0.0212], ["O", "1a", 0.9794, 0.1396, 0.6794], ["O", "1a", 0.988, 0.8807, 0.3076]], "relaxed_in": "r²SCAN", "starting_structure": "a guess, made by putting other elements into another crystal's structure, and relaxing or resizing it with learned potentials"}, "values": {"band_gap_eV": 5.73, "gap_type": "indirect", "valence_top_at": "near k = (0, 0.25, −0.5)", "conduction_bottom_at": "zone-boundary point k = (−0.5, 0.5, 0.5)", "least_direct_gap_eV": 5.87, "least_direct_gap_at": "Γ", "band_gap_with_spin_orbit_eV": null}, "ground_state": {"method": "r²SCAN", "program": "dft", "energy_above_hull_meV_per_atom": 10, "band_gap_eV": 4.45, "magnetic_order": "ferrimagnetic"}, "notes_on_the_results": {"notes": ["Both edges belong to the spin of the positive moments.", "The remaining notes are on the crystal's structure and ground state.", "The crystal lies 10 meV per atom above another structure of this formula, one built by analogy with a form of Y₄Zr₃O₁₂, in space group P-1.", "Its opposed Gd moments are equal, as in an antiferromagnet, and it counts as ferrimagnetic only because no symmetry relates their sites."], "on_the_method": {"known_error": "In our tests on crystals other than halides to which it gave 4 to 6 eV, HSE06 missed 14 measured band gaps by 0.4 eV on average, nearly always too narrow, and 28 edges of absorption by as much, either way."}}, "run_times": {"this_property": ["HSE06 single point with band energies (19 atoms, 3×3×3 k-mesh, bands at 4 k-points, spin-polarised): 81 s on 16 vCPUs (AMD EPYC)."]}}